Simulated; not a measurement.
{"material": "P2₁3 PtAl(100) on P2₁2₁2₁ Rb₂Se₅(001)", "family": "metals on semiconductors and insulators", "design": {"substrate": "Rb2Se5", "film": "PtAl", "fit": 1}, "method": "Our DFT code. r²SCAN+rVV10 with PAW at 480 eV and a dipole correction, on two stoichiometric slabs that meet at one interface, in vacuum. A metal's slab is about 12 Å thick, and another's about 18 to 22 Å, or less in the densest crystals. The learned potential PET-MAD, with D3, thins the strained film, relaxes each slab's far face, and searches the placings of a few stored endings. It moves a magnetic metal, and some other magnets, only as a whole, and those thin as a usual metal does. For up to three pairs of endings, DFT then relaxes up to 6 Å on each side of the interface, with the rest of the film rigid, and the same atoms of each slab alone. The values are those of the pair with the highest work of separation less the cost of its two cuts, which is the potential's less what the bare slabs gain in DFT. Band edges are the unstrained bulk crystals' in HSE06, plus spin–orbit shifts from r²SCAN in VASP where an element is as heavy as Cu (in a magnet, only with Se, Br, Te or I). They are lined up by the atoms' potentials in each slab's middle, and followed to the interface along any field there. Where a metal's carriers enter r²SCAN's own bands, they are read just behind the relaxed atoms. The crystals were relaxed once beforehand in VASP's r²SCAN+rVV10, and PET-MAD ranked their faces.", "check_against_measurements": {"summary": "The barriers were compared with published measurements on 249 pairs, whatever face was measured and with a pair's two barriers related by its measured gap, and were 0.45 eV off for electrons and 0.53 for holes (root mean square), with the largest misses on wide gaps. Their differences between two substrates under one metal beat predicting none, though for electrons only narrowly without the gaps of over 5 eV, but those between two metals on one substrate didn't: they were 0.44 eV off against 0.38, though 70% of those measured at 0.2 eV or more had the right sign. The works were compared with those of 62 pairs, mostly from liquid drops on ceramics or glass and then raised by 28% (the median by which the solid metals' calculated surface energies exceed their liquids' measured surface tensions), and were 0.76 J/m² too high on average, most of all on nitrides, SiC and diamond, and their differences were worse than predicting none (1.04 against 0.54 J/m²). The dipole is unchecked. Where two metals' barriers were calculated to differ by 0.65 eV or more, the measured difference was typically a third of that, so a ranking of metals is the calculation's, and may not hold in real contacts. The 25 electron barriers that were calculated at 0.6 eV or less, with 1.5 eV or more for holes, were 0.5 eV too low on average. About a fifth of the library was added after this comparison: most of its magnets, ordered alloys and semimetals, every crystal of over 24 atoms, and those with Pr, Nd or a noble gas. Eleven electron barriers with those metals, seven of them Cr's, were then 0.77 eV off, or 0.43 without Cr on BN, which was 2.2 eV too low. Three more were stopped unfinished.", "properties": {"electron barrier": {"bar": "missed, with an error in a change of substrate of 0.63 eV, against a bar of 0.40 and 1.31 for predicting no change", "least_change_taken_as_resolved": "0.65 eV"}, "hole barrier": {"bar": "missed, with an error in a change of substrate of 0.80 eV, against a bar of 0.40 and 1.71 for predicting no change", "least_change_taken_as_resolved": "0.8 eV"}}, "failed": {"a barrier's change between two metals on one substrate": "an error of 0.44 eV, against a bar of 0.40 and 0.38 for predicting no change", "work of separation": "an error in a change of 1.04 J/m², against a bar of 0.45 and 0.54 for predicting no change"}}, "known_limit": "Against measurements of liquid metals on crystals with a gap, this method's works of separation did worse than predicting no change. They are those of ideal, clean faces, and can be many times the measured ones, above all on diamond, SiC and nitrides.", "no_result": "The band edges of bulk Rb₂Se₅ couldn't be calculated, so no DFT was run on the interface. The electrons did not reach self-consistency.", "run_times": ["structure search with the learned potential PET-MAD and D3 (82 atoms): 188 s on 16 vCPUs (AMD EPYC).", "r²SCAN+rVV10 potentials and edges of a bulk crystal in our DFT code (28 atoms): 22 s on 16 vCPUs (AMD EPYC).", "HSE06 band edges of a bulk crystal in our DFT code (28 atoms): 33 s on 60 vCPUs (AMD EPYC).", "a step, with no result: 577 s on 16 vCPUs (AMD EPYC)."]}